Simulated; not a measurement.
{"reaction": "WCp2 + NH3 → WH(NH2)Cp2", "what": "Oxidative addition in the gas: the metal inserts into the N–H bond of NH3.", "abbreviations": {"Cp": "cyclopentadienyl, C5H5"}, "about": "One reaction of two uncharged molecules in the gas. The first is a precursor for atomic layer or chemical vapour deposition, a fragment of one or the product of its earlier exchanges, and the other a co-reactant, etchant, by-product or radical that it may meet. Such reactions run where doses overlap, and are only analogues of those on a surface. The reaction was listed by rule, so the same pair may react faster in another way, and its molecules may never have been made. Each is taken as a monomer, though some, such as BH3 and many of Al's, dimerise. Formulas show which atoms are joined, and no multiple bonds.", "method": {"program": "PySCF 2.15.1, in Gaussian basis sets with density fitting. Elements beyond Kr have scalar-relativistic core potentials, and lighter ones no relativity.", "search": "The learned potential OrbMol-v2 searched each molecule's shapes, conformers and spins. It sought the path from random guesses with the bonds half made, and by drawing the free molecules together, and followed each saddle down on both sides. Isomers of one complex are taken to interconvert freely.", "structures": "The lowest few forms of each molecule and the lowest path's saddles were relaxed in ωB97X-D3(BJ), in def2-TZVP with def2-SVP on C and H. So were that path's intermediates, and the reactants' complex and the deepest one where the potential binds them by over 34 kJ/mol, in one whole spin. That functional also gave the harmonic vibrations (by finite differences), the dipoles, the Mayer bond orders and the Hirshfeld charges, whose free atoms are spherical, spin-restricted Hartree–Fock ones.", "energies": "Single points on those structures in def2-TZVPD, with no counterpoise correction. ωB97M-V is the main method, and each molecule has the spin that is lowest in it. Open shells are unrestricted, and so is a singlet saddle, pair's complex or molecule with a partly filled d shell, where ωB97X-D3(BJ) finds that lower. Those states were tested for stability only in that functional, from which the others start. The d⁰ molecules of Cr, Ru and Os were tested too, unless a doubt says otherwise, but are taken as open shells only where all four functionals prefer that by 8 kJ/mol or more, since exact exchange favours it. Other singlet molecules are restricted and untested. r²SCAN has no exact exchange, and usually puts barriers too low. Spin–orbit coupling is left out, but for the levels of free O, OH and halogen atoms, which are from separate first-order PBE0 runs in our DFT code.", "thermal_terms": "Ideal gases at 1 bar, of rigid rotors with unscaled harmonic vibrations, each in one conformer. The entropy of modes under about 100 cm⁻¹ is damped by Grimme's formula. All the methods share these terms.", "rates": "Transition-state theory from the free reactants over each saddle, with Eckart's tunnelling. That is in series with their meeting, as hard spheres 5 Å across, and with the products' parting, by detailed balance with such a meeting (or for a single product, with its falling apart at kT/h). They're forward rates, in the limit of high pressure, with any complex in a steady state. An error of 10 kJ/mol changes one eightfold at 300 °C. The shared entropies' error can be tenfold too, and isn't in the spread."}, "known_errors": ["Against measurements on small molecules, ωB97M-V missed three of our five marks. Its reaction enthalpies are off by 7 kJ/mol on average (8%) in 27 cases with no transition metal, which passed, and by 20 (24%) in 14 with one, which missed. Its 16 rates of abstraction are off threefold on average, which passed. Its 12 other rates are off twentyfold, and their changes between like cases by 106%, which missed. The worst are its only two of transition metals: Ti(NMe2)4 with NH3 is ten million times too slow, for no known reason, and Fe(CO)4 with H2, which changes spin, 20,000 times too fast. Its 20 activation energies are off by 7 kJ/mol (42%), which missed. In that order CCSD(T), which lacks that Ti case, is off by 6%, 16%, elevenfold, eightfold and 21%. Four more cases have no calculated rate. Nearly all the rates are of silanes and germanes, and none is of Mo, W, Ru, Rh or Ir, nor of an exchange between centres, a silylation, an addition to an oxo or a transfer of O.", "In 47 random cases with a rate, most of them small, a separate search from other random starts gave one over ten times higher in 1 (2%), by 300,000 times, and over ten times lower in 2.", "DFT refines only the potential's lowest saddle for a stage, unless that fails. "], "molecules": {"WCp2": {"spin": "triplet", "other_spins_over_it_kJ_mol": {"singlet, as one determinant that mixes spins (⟨S²⟩ is 0.99 in ωB97M-V), so the pure spin's gap can be twice this": {"ωB97M-V": 17.7, "PW6B95-D3(BJ)": 16.2, "PBE0-D3(BJ)": 18.0, "r²SCAN-D4": 18.8}}, "charges_e": ["W +0.20"], "dipole_D": 0.37, "symmetry_number": 10}, "NH3": {"spin": "singlet", "reacting_bonds": ["N–H 1.01 Å, order 1.00"], "charges_e": ["N -0.33"], "dipole_D": 1.7, "symmetry_number": 3}, "WH(NH2)Cp2": {"spin": "singlet", "reacting_bonds": ["W–N 2.06 Å, order 1.05", "W–H 1.70 Å, order 0.89"], "charges_e": ["W +0.31"], "dipole_D": 1.64, "symmetry_number": 1}}, "the_parted_bond_in_the_product": "N–H 2.41 Å, order 0.00", "reaction_enthalpy_at_298_K_kJ_mol": {"ωB97M-V": -102.8, "PW6B95-D3(BJ)": -112.0, "PBE0-D3(BJ)": -104.1, "r²SCAN-D4": -111.3, "range": "9.2 kJ/mol, 9% of their mean size", "signs": "agree"}, "of_which_zero_point_kJ_mol": 8.7, "reaction_entropy_at_298_K_J_mol_K": -159.1, "ωB97M-V_reaction_free_energy_at_1_bar_kJ_mol": {"100 °C": -43.8, "200 °C": -28.7, "300 °C": -13.8, "400 °C": 0.8}, "paths": [{"whole_spin": "singlet", "tries": 208, "path": "The lowest found. A lower one may exist.", "stages": [{"saddle_between": "the reactants' complex and the product, by descents on the potential, whose saddle is like this one", "imaginary_mode_cm-1": "1439i", "enthalpy_over_the_free_reactants_at_298_K_kJ_mol": {"ωB97M-V": 39.8, "PW6B95-D3(BJ)": 22.9, "PBE0-D3(BJ)": 26.9, "r²SCAN-D4": 21.1, "range": "18.7 kJ/mol, 68% of their mean size", "signs": "agree"}, "of_which_zero_point_kJ_mol": 0.8, "entropy_at_298_K_J_mol_K": -157.8, "parting": ["N–H 1.36 Å, order 0.29"], "forming": ["W–N 2.22 Å, order 0.60", "W–H 1.79 Å, order 0.54"], "charge_on_the_first_reactants_atoms_e": 0.07, "structure_Å": "W 0.00 0.00 0.00; C -1.69 -0.91 1.29; H -2.54 -0.38 1.73; C -1.68 -1.63 0.07; H -2.51 -1.64 -0.64; C -0.42 -2.27 -0.12; H -0.14 -2.91 -0.95; C 0.39 -1.95 1.01; H 1.39 -2.35 1.21; C -0.39 -1.11 1.88; H -0.09 -0.76 2.87; C 1.13 1.33 1.38; H 1.08 1.24 2.46; C 2.07 0.66 0.52; H 2.87 -0.01 0.83; C 1.84 1.12 -0.82; H 2.42 0.86 -1.70; C 0.76 2.05 -0.75; H 0.32 2.54 -1.62; C 0.29 2.19 0.58; H -0.45 2.90 0.94; N -0.96 0.25 -1.98; H -1.61 -0.45 -2.29; H -1.28 1.17 -2.23; H 0.24 -0.33 -1.75"}]}, {"whole_spin": "triplet", "tries": 160, "path": "The lowest found. A lower one may exist.", "stages": [{"saddle_between": "the reactants' complex and the product, by descents on the potential, whose saddle is like this one", "imaginary_mode_cm-1": "1404i", "enthalpy_over_the_free_reactants_at_298_K_kJ_mol": {"ωB97M-V": 147.8, "PW6B95-D3(BJ)": 139.8, "PBE0-D3(BJ)": 138.2, "r²SCAN-D4": 121.7, "range": "26.1 kJ/mol, 19% of their mean size", "signs": "agree"}, "of_which_zero_point_kJ_mol": -3.6, "entropy_at_298_K_J_mol_K": -134.7, "parting": ["N–H 1.35 Å, order 0.39"], "forming": ["W–N 2.13 Å, order 0.60", "W–H 1.80 Å, order 0.57"], "charge_on_the_first_reactants_atoms_e": -0.01, "spin_on_them": 1.69, "structure_Å": "W 0.00 0.00 0.00; C 1.33 1.17 -1.49; H 1.65 2.20 -1.35; C 2.02 0.00 -1.05; H 2.94 -0.02 -0.47; C 1.30 -1.15 -1.50; H 1.59 -2.19 -1.37; C 0.17 -0.67 -2.25; H -0.58 -1.29 -2.73; C 0.19 0.74 -2.23; H -0.55 1.40 -2.69; C -2.13 0.98 0.42; H -2.22 2.04 0.63; C -1.76 -0.03 1.37; H -1.52 0.14 2.42; C -1.88 -1.31 0.72; H -1.73 -2.28 1.19; C -2.52 -1.08 -0.55; H -2.76 -1.85 -1.27; C -2.68 0.29 -0.73; H -3.06 0.78 -1.63; N 1.05 0.02 1.85; H 2.05 0.06 1.91; H 0.70 1.15 1.20; H 0.63 0.08 2.77"}]}], "rates": {"whole_spin": "singlet", "°C": [100, 200, 300, 400], "log10_rate_constant_cm3_per_molecule_and_s": {"ωB97M-V": [-19.5, -18.3, -17.4, -16.8], "PW6B95-D3(BJ)": [-17.2, -16.5, -15.9, -15.5], "PBE0-D3(BJ)": [-17.7, -16.9, -16.3, -15.8], "r²SCAN-D4": [-16.9, -16.3, -15.7, -15.3], "range": [2.6, 2.0, 1.7, 1.5]}, "ωB97M-V_log10_chance_per_collision": [-10.2, -9.1, -8.3, -7.6], "ωB97M-V_limited_at_300_°C_by": "a saddle", "ωB97M-V_tunnelling_factor_at_the_highest_saddle": [4.5, 2.4, 1.8, 1.5]}, "doubts": ["A single product has to lose its energy in collisions, so at a reactor's low pressure the rate can be far lower, or the product may fall apart in another way.", "An open 5d shell has strong spin–orbit coupling, which is left out, and can move these energies by tens of kJ/mol.", "Some of these results are doubtful; see the notes after them."], "notes_on_the_results": {"doubts": ["The rate is the singlet path's, which the reactants in their lowest spins can reach only by a change of spin. That crossing wasn't calculated, and can make it far slower.", "The triplet path, which the reactants enter with no crossing, gives a log10 rate constant of -26.2 at 300 °C in ωB97M-V, which is what would remain if they never crossed on the way in."]}, "run_times": ["search over shapes, conformers and spins, with the learned potential OrbMol-v2, 2 runs (4 to 21 atoms): 12 to 312 s each on 4 vCPUs (AMD EPYC).", "ωB97X-D3(BJ) relaxations and vibrations, and single points in four functionals, in PySCF, 2 runs (21 to 25 atoms): 5,001 to 6,112 s each on 8 vCPUs (AMD EPYC).", "ωB97X-D3(BJ) relaxations and vibrations, and single points in four functionals, in PySCF (4 atoms): 16 s on 4 vCPUs (AMD EPYC).", "search over shapes, conformers and spins, with the learned potential OrbMol-v2 (25 atoms): 275 s on 16 vCPUs (AMD EPYC).", "search for a reaction's path, with the learned potential OrbMol-v2, 4 runs (25 atoms): 947 to 1,669 s each on 16 vCPUs (AMD EPYC, Intel Xeon).", "ωB97X-D3(BJ) saddle search and vibrations, and single points in four functionals, in PySCF, 2 runs (25 atoms): 3,266 to 5,154 s each on 8 vCPUs (AMD EPYC)."]}